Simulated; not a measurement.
{"material": "F-43m Li₂AgSb(110) on R-3m CuRhO₂(10-14)", "family": "junctions of semiconductors and insulators", "design": {"substrate": "CuRhO2", "film": "Li2AgSb", "fit": 1}, "method": "One abrupt interface between two stoichiometric slabs in vacuum, at 0 K, with the film strained to the substrate. Indices are on the axes of each space group's standard setting. Each crystal was relaxed beforehand in r²SCAN+rVV10 in VASP. The learned potential PET-MAD ranked its faces and endings, and with D3 chose the arrangement, and but for magnetic metals and some other magnets set the film's thinning and inner displacements and each slab's far face, which DFT holds as they are. r²SCAN+rVV10 in our DFT code (PAW, 480 eV, dipole correction) relaxed up to 6 Å on each side of the interface, and the same atoms of each slab alone, for up to three pairs of endings. The values are those of the pair with the highest work of separation less the cost of its two cuts, which is the potential's less what the bare slabs gain in DFT. That pair's bare substrate is then looked up in a table, made once beforehand, of the slabs that this library's calculations relaxed for the same cut of that face. The lowest in the same cell and on the same k-mesh is taken, unless one on another mesh, or in a smaller cell that tiles this one, is clearly lower. Any with more paired anions is passed over. The table's slab is run as it stands, in this cell and on this k-mesh, and here it's 0.37 J/m² lower than the search's own. So the work of separation, the substrate's bare levels and the dipole are that slab's. The bare film is the search's own, and may not be its lowest. The field that carries the joined cell's band edges to the interface is still fitted with the search's own slab. Band edges are those of the unstrained bulk crystals in HSE06, plus any spin–orbit shift, lined up by the atoms' potentials in each slab's middle, and followed to the interface along any field there. The spin–orbit shifts of CuRhO₂ and Li₂AgSb are from r²SCAN in VASP.", "check_against_measurements": {"summary": "The valence offsets were compared with published measurements on 103 pairs, whatever face was measured, and the conduction offsets on 40, many of them derived from measured gaps. They were 0.91 and 0.93 eV off (root mean square). Half of the valence offsets were within 0.38 eV, but 19 missed by over 1 eV, and the worst by 3.9 eV. Sorted afterwards, those with a face that is said to be made neutral by a partly filled plane, or with a warning of a field, did no better than predicting no change, and those with a gap of over 6 eV were about 1.2 eV off. The work and the dipole are unchecked. About a fifth of the library was added after this comparison: most of its magnets, ordered alloys and semimetals, every crystal of over 24 atoms, and those with Pr, Nd or a noble gas.", "properties": {"valence offset": {"bar": "missed, with a mean error in a change of 0.92 eV, against a bar of 0.35 and 1.76 for predicting no change", "least_change_taken_as_resolved": "0.95 eV"}, "conduction offset": {"bar": "missed, with a mean error in a change of 0.70 eV, against a bar of 0.35 and 1.42 for predicting no change", "least_change_taken_as_resolved": "0.95 eV"}}}, "known_limit": "Our DFT code often warns that a k-mesh, which is shifted off Γ, lacks the crystal's symmetry. For 107 bulk crystals with that warning, the HSE06 gaps were within 0.1 eV of VASP's. Its effect on the slabs is untested.", "warnings": ["Nothing tests how far the two crystals would react in time, or whether this interface could be grown. Other faces, endings or oxygen contents can give very different values."], "caution": "Some of these results are doubtful; see the notes after them.", "substrate": {"formula": "CuRhO2", "space_group": "R-3m", "lattice_lengths_A": [3.072, 3.072, 17.074], "face": "(10-14)", "cells_in_the_ending": 1, "outer_planes_before_relaxing": "O, CuRh at 1.3 Å, O at 2.3 Å, O at 2.6 Å", "on_the_relaxed_bare_face": "each element's outermost atom lies at a depth of 0.0 Å for O, 0.8 Å for Cu and 1.0 Å for Rh", "hse06_gap_eV": 2.27, "r2scan_rvv10_gap_without_spin_orbit_coupling_eV": 1.0, "spin_orbit_coupling_included": true, "bare_ionisation_energy_eV": 6.86, "bare_electron_affinity_eV": 4.59}, "film": {"formula": "Li2AgSb", "space_group": "F-43m", "lattice_lengths_A": [6.583, 6.583, 6.583], "face": "(110)", "cells_in_the_ending": 1, "outer_planes_before_relaxing": "Li₂AgSb, Li₂AgSb at 2.3 Å", "on_the_relaxed_bare_face": "each element's outermost atom lies at a depth of 0.0 Å for Sb, 0.1 Å for Li and 0.5 Å for Ag", "note": "The lattice lengths are the unstrained crystal's, and the bare levels the strained film's.", "hse06_gap_eV": 0.67, "r2scan_rvv10_gap_without_spin_orbit_coupling_eV": 0.7, "spin_orbit_coupling_included": true, "bare_ionisation_energy_eV": 3.78, "bare_electron_affinity_eV": 3.12}, "fit": "2 cells of Li₂AgSb(110) on 3 of CuRhO₂(10-14), with [001] along [20-2-1], in 61.8 Å² and 200 atoms; the film is strained by +1.9% and −1.0% in the plane and −0.7% along its normal", "values": {"valence_offset_eV": null, "conduction_offset_eV": null, "work_of_separation_J_per_m2": 1.96, "shortest_distance_across_A": 1.85, "interface_dipole_eV": null, "alignment": null}, "standard_errors": {}, "definitions": {"valence_offset_eV": "The film's valence edge less the substrate's.", "conduction_offset_eV": "The film's conduction edge less the substrate's.", "work_of_separation_J_per_m2": "The energy to part the interface into two relaxed slabs, with the film still strained.", "shortest_distance_across_A": "The shortest distance between an atom of the substrate and one of the film.", "interface_dipole_eV": "How far joining raises the film's levels against the substrate's, from where a common vacuum level puts them."}, "search": ["the learned potential PET-MAD, with D3's dispersion, relaxed 32 placings, and has a work of separation of 2.56 J/m² for this one, against its own bare slabs", "CuRhO₂ ends, before relaxing and in one cell of its face, in O, CuRh at 1.3 Å, O at 2.3 Å, O at 2.6 Å", "Li₂AgSb ends, before relaxing and in one cell of its face, in Li₂AgSb, Li₂AgSb at 2.3 Å"], "other_endings": [], "bonding": "shortest distance across 1.85 Å (Li–O, the film's atom first); contacts within 1.17 times their covalent radii and 0.7 Å of both atoms' shortest: Li–O 16.2 per nm² at 1.85–2.25 Å, Ag–O 3.2 per nm² at 2.38–2.39 Å, Li–Rh 4.9 per nm² at 2.48–2.61 Å, Ag–Cu 4.9 per nm² at 2.63–2.94 Å, Sb–Cu 4.9 per nm² at 2.75–2.95 Å, Ag–Rh 3.2 per nm² at 2.82–2.88 Å", "structure": {"cell_A": [[0.0, 6.706, 0.0], [-9.216, 0.0, 0.0], [0.0, 0.0, 57.6]], "symbols": "O Cu Rh O O Cu Rh O O Cu Rh O O Cu Rh O O Cu Rh O O Cu Rh O O Cu Rh O O Cu Rh O O Cu Rh O O Cu Rh O O Cu Rh O O Cu Rh O O Cu Rh O O Cu Rh O O Cu Rh O O Cu Rh O O Cu Rh O O Cu Rh O O Cu Rh O O Cu Rh O O Cu Rh O O Cu Rh O O Cu Rh O O Cu Rh O O Cu Rh O O Cu Rh O O Cu Rh O O Cu Rh O O Cu Rh O O Cu Rh O Li Li Ag Sb Li Li Ag Sb Li Li Ag Sb Li Li Ag Sb Li Li Ag Sb Li Li Ag Sb Li Li Ag Sb Li Li Ag Sb Li Li Ag Sb Li Li Ag Sb Li Li Ag Sb Li Li Ag Sb Li Li Ag Sb Li Li Ag Sb Li Li Ag Sb Li Li Ag Sb Li Li Ag Sb Li Li Ag Sb Li Li Ag Sb Li Li Ag Sb", "substrate_atoms": 120, "positions_from_the_learned_potential_A": [[-6.15, 3.31, 6.54], [-4.61, 1.1, 8.22], [-4.61, 3.41, 7.63], [-4.61, 6.05, 8.66], [-3.08, 3.78, 8.97], [-6.15, 2.24, 9.97], [-6.14, 5.55, 9.84], [-6.14, 0.63, 10.86], [-4.61, 5.11, 11.16], [-4.61, 3.56, 12.12], [-4.61, 0.21, 12.12], [-4.61, 2.01, 13.09], [-3.07, 6.52, 13.41], [-6.14, 4.97, 14.38], [-6.14, 1.62, 14.38], [-6.14, 3.42, 15.35], [-4.61, 1.22, 15.67], [-4.61, 6.38, 16.64], [-4.61, 3.02, 16.64], [-4.61, 4.83, 17.61], [-3.07, 2.63, 17.93], [-6.14, 1.08, 18.9], [-6.14, 4.43, 18.9], [-6.14, 6.23, 19.86], [-4.61, 4.04, 20.19], [-4.61, 2.48, 21.15], [-4.61, 5.84, 21.15], [-4.61, 0.93, 22.12], [-3.07, 5.44, 22.44], [-6.16, 3.9, 23.41], [-6.15, 0.54, 23.4], [-6.16, 2.34, 24.36], [-4.61, 0.13, 24.66], [-4.62, 5.26, 25.56], [-4.62, 1.89, 25.65], [-4.61, 3.71, 26.48], [-3.13, 1.38, 26.93], [-6.17, 6.28, 27.65], [-6.16, 3.86, 27.78], [-4.6, 3.44, 29.1], [-3.08, 3.31, 6.54], [-1.54, 1.1, 8.22], [-1.54, 3.41, 7.63], [-1.54, 6.05, 8.66], [-0.0, 3.78, 8.97], [-3.08, 2.24, 9.97], [-3.07, 5.55, 9.84], [-3.07, 0.63, 10.86], [-1.54, 5.11, 11.16], [-1.54, 3.56, 12.12], [-1.54, 0.21, 12.12], [-1.54, 2.01, 13.09], [-0.0, 6.52, 13.41], [-3.07, 4.97, 14.38], [-3.07, 1.62, 14.38], [-3.07, 3.42, 15.35], [-1.54, 1.22, 15.67], [-1.54, 6.38, 16.64], [-1.54, 3.02, 16.64], [-1.54, 4.83, 17.61], [-0.0, 2.63, 17.93], [-3.07, 1.08, 18.9], [-3.07, 4.43, 18.9], [-3.07, 6.23, 19.86], [-1.54, 4.04, 20.19], [-1.54, 2.48, 21.15], [-1.54, 5.84, 21.15], [-1.54, 0.93, 22.12], [-0.0, 5.44, 22.44], [-3.05, 3.9, 23.44], [-3.07, 0.55, 23.4], [-3.05, 2.34, 24.4], [-1.53, 0.15, 24.68], [-1.53, 5.27, 25.54], [-1.53, 1.9, 25.73], [-1.53, 3.75, 26.5], [-9.17, 1.37, 26.97], [-2.94, 6.31, 27.56], [-3.06, 3.88, 27.79], [-1.58, 3.71, 29.05], [-0.0, 3.31, 6.54], [-7.68, 1.1, 8.22], [-7.68, 3.41, 7.63], [-7.68, 6.05, 8.66], [-6.15, 3.78, 8.97], [-0.0, 2.24, 9.97], [-0.0, 5.55, 9.84], [-0.0, 0.63, 10.86], [-7.68, 5.11, 11.16], [-7.68, 3.56, 12.12], [-7.68, 0.21, 12.12], [-7.68, 2.01, 13.09], [-6.14, 6.52, 13.41], [-9.22, 4.97, 14.38], [-9.22, 1.62, 14.38], [-9.22, 3.42, 15.35], [-7.68, 1.22, 15.67], [-7.68, 6.38, 16.64], [-7.68, 3.02, 16.64], [-7.68, 4.83, 17.61], [-6.14, 2.63, 17.93], [-9.22, 1.08, 18.9], [-9.22, 4.43, 18.9], [-9.22, 6.23, 19.86], [-7.68, 4.04, 20.19], [-7.68, 2.48, 21.15], [-7.68, 5.84, 21.15], [-7.68, 0.93, 22.12], [-6.14, 5.44, 22.44], [-0.01, 3.91, 23.45], [-0.0, 0.55, 23.41], [-0.01, 2.34, 24.42], [-7.68, 0.14, 24.68], [-7.69, 5.27, 25.59], [-7.68, 1.9, 25.69], [-7.73, 3.73, 26.53], [-6.12, 1.36, 26.95], [-0.13, 6.32, 27.66], [-0.05, 3.89, 27.87], [-7.66, 3.58, 29.08], [-6.51, 4.95, 50.96], [-4.21, 0.33, 50.71], [-6.51, 2.07, 50.62], [-4.21, 3.51, 51.06], [-4.2, 1.99, 48.62], [-6.51, 3.65, 48.49], [-4.21, 5.13, 48.66], [-6.51, 0.12, 48.66], [-6.51, 5.21, 46.31], [-4.21, 0.18, 46.31], [-6.51, 1.86, 46.31], [-4.21, 3.53, 46.31], [-4.21, 1.86, 44.0], [-6.51, 3.53, 44.0], [-4.21, 5.21, 44.0], [-6.51, 0.18, 44.0], [-6.51, 5.21, 41.69], [-4.21, 0.18, 41.69], [-6.51, 1.86, 41.69], [-4.21, 3.53, 41.69], [-4.21, 1.86, 39.38], [-6.51, 3.53, 39.38], [-4.21, 5.21, 39.38], [-6.51, 0.18, 39.38], [-6.51, 5.21, 37.06], [-4.21, 0.18, 37.06], [-6.51, 1.86, 37.06], [-4.21, 3.53, 37.06], [-4.21, 1.86, 34.75], [-6.51, 3.53, 34.75], [-4.21, 5.21, 34.75], [-6.51, 0.18, 34.75], [-6.5, 5.22, 32.41], [-4.19, 0.5, 32.03], [-6.5, 1.94, 32.54], [-4.19, 3.54, 32.55], [-4.6, 1.66, 28.29], [-6.17, 3.32, 30.21], [-4.14, 5.67, 29.88], [-6.52, 0.25, 30.26], [-1.9, 4.95, 50.96], [-8.82, 0.33, 50.71], [-1.9, 2.07, 50.62], [-8.82, 3.51, 51.06], [-8.81, 1.99, 48.62], [-1.9, 3.65, 48.49], [-8.82, 5.13, 48.66], [-1.91, 0.12, 48.66], [-1.9, 5.21, 46.31], [-8.82, 0.18, 46.31], [-1.9, 1.86, 46.31], [-8.82, 3.53, 46.31], [-8.82, 1.86, 44.0], [-1.9, 3.53, 44.0], [-8.82, 5.21, 44.0], [-1.9, 0.18, 44.0], [-1.9, 5.21, 41.69], [-8.82, 0.18, 41.69], [-1.9, 1.86, 41.69], [-8.82, 3.53, 41.69], [-8.82, 1.86, 39.38], [-1.9, 3.53, 39.38], [-8.82, 5.21, 39.38], [-1.9, 0.18, 39.38], [-1.9, 5.21, 37.06], [-8.82, 0.18, 37.06], [-1.9, 1.86, 37.06], [-8.82, 3.53, 37.06], [-8.82, 1.86, 34.75], [-1.9, 3.53, 34.75], [-8.82, 5.21, 34.75], [-1.9, 0.18, 34.75], [-1.89, 5.19, 32.17], [-8.79, 0.47, 32.13], [-1.88, 1.87, 32.44], [-8.82, 3.52, 32.51], [-7.89, 1.78, 28.4], [-2.92, 3.07, 30.12], [-8.79, 5.29, 30.28], [-1.74, 0.32, 29.98]], "relaxed_positions_A": [[-6.15, 3.31, 6.54], [-4.61, 1.1, 8.22], [-4.61, 3.41, 7.63], [-4.61, 6.05, 8.66], [-3.08, 3.78, 8.97], [-6.15, 2.24, 9.97], [-6.14, 5.55, 9.84], [-6.14, 0.63, 10.86], [-4.61, 5.11, 11.16], [-4.61, 3.56, 12.12], [-4.61, 0.21, 12.12], [-4.61, 2.01, 13.09], [-3.07, 6.52, 13.41], [-6.14, 4.97, 14.38], [-6.14, 1.62, 14.38], [-6.14, 3.42, 15.35], [-4.61, 1.22, 15.67], [-4.61, 6.38, 16.64], [-4.61, 3.02, 16.64], [-4.61, 4.83, 17.61], [-3.07, 2.63, 17.93], [-6.14, 1.08, 18.9], [-6.14, 4.43, 18.9], [-6.14, 6.23, 19.86], [-4.61, 4.04, 20.19], [-4.61, 2.48, 21.15], [-4.61, 5.84, 21.15], [-4.61, 0.93, 22.12], [-3.07, 5.44, 22.44], [-6.15, 3.9, 23.41], [-6.15, 0.54, 23.4], [-6.15, 2.34, 24.37], [-4.61, 0.13, 24.66], [-4.6, 5.26, 25.55], [-4.61, 1.9, 25.66], [-4.59, 3.72, 26.47], [-3.11, 1.41, 26.96], [-6.18, 6.24, 27.59], [-6.11, 3.81, 27.8], [-4.56, 3.33, 29.12], [-3.08, 3.31, 6.54], [-1.54, 1.1, 8.22], [-1.54, 3.41, 7.63], [-1.54, 6.05, 8.66], [-0.0, 3.78, 8.97], [-3.08, 2.24, 9.97], [-3.07, 5.55, 9.84], [-3.07, 0.63, 10.86], [-1.54, 5.11, 11.16], [-1.54, 3.56, 12.12], [-1.54, 0.21, 12.12], [-1.54, 2.01, 13.09], [0.0, 6.52, 13.41], [-3.07, 4.97, 14.38], [-3.07, 1.62, 14.38], [-3.07, 3.42, 15.35], [-1.54, 1.22, 15.67], [-1.54, 6.38, 16.64], [-1.54, 3.02, 16.64], [-1.54, 4.83, 17.61], [0.0, 2.63, 17.93], [-3.07, 1.08, 18.9], [-3.07, 4.43, 18.9], [-3.07, 6.23, 19.86], [-1.54, 4.04, 20.19], [-1.54, 2.48, 21.15], [-1.54, 5.84, 21.15], [-1.54, 0.93, 22.12], [0.0, 5.44, 22.44], [-3.06, 3.9, 23.44], [-3.07, 0.55, 23.4], [-3.05, 2.34, 24.4], [-1.54, 0.16, 24.68], [-1.51, 5.28, 25.53], [-1.52, 1.92, 25.72], [-1.51, 3.76, 26.49], [-9.17, 1.39, 26.98], [-2.88, 6.3, 27.53], [-3.04, 3.83, 27.79], [-1.55, 3.68, 29.04], [-0.0, 3.31, 6.54], [-7.68, 1.1, 8.22], [-7.68, 3.41, 7.63], [-7.68, 6.05, 8.66], [-6.15, 3.78, 8.97], [-0.0, 2.24, 9.97], [-0.0, 5.55, 9.84], [-0.0, 0.63, 10.86], [-7.68, 5.11, 11.16], [-7.68, 3.56, 12.12], [-7.68, 0.21, 12.12], [-7.68, 2.01, 13.09], [-6.14, 6.52, 13.41], [-9.22, 4.97, 14.38], [-9.22, 1.62, 14.38], [-9.22, 3.42, 15.35], [-7.68, 1.22, 15.67], [-7.68, 6.38, 16.64], [-7.68, 3.02, 16.64], [-7.68, 4.83, 17.61], [-6.14, 2.63, 17.93], [-9.22, 1.08, 18.9], [-9.22, 4.43, 18.9], [-9.22, 6.23, 19.86], [-7.68, 4.04, 20.19], [-7.68, 2.48, 21.15], [-7.68, 5.84, 21.15], [-7.68, 0.93, 22.12], [-6.14, 5.44, 22.44], [-0.0, 3.91, 23.45], [0.0, 0.55, 23.41], [0.0, 2.35, 24.41], [-7.68, 0.15, 24.68], [-7.7, 5.29, 25.59], [-7.67, 1.91, 25.69], [-7.69, 3.75, 26.54], [-6.13, 1.36, 26.98], [-0.14, 6.32, 27.64], [-0.02, 3.88, 27.86], [-7.64, 3.55, 29.08], [-6.52, 4.86, 51.01], [-4.22, 0.25, 50.76], [-6.52, 1.99, 50.66], [-4.22, 3.43, 51.11], [-4.22, 1.9, 48.67], [-6.52, 3.56, 48.54], [-4.22, 5.04, 48.71], [-6.53, 0.03, 48.71], [-6.52, 5.12, 46.36], [-4.22, 0.09, 46.36], [-6.52, 1.77, 46.36], [-4.22, 3.44, 46.36], [-4.22, 1.77, 44.05], [-6.52, 3.44, 44.05], [-4.22, 5.12, 44.05], [-6.52, 0.09, 44.05], [-6.52, 5.12, 41.73], [-4.22, 0.09, 41.73], [-6.52, 1.77, 41.73], [-4.22, 3.44, 41.73], [-4.22, 1.77, 39.42], [-6.52, 3.44, 39.42], [-4.22, 5.12, 39.42], [-6.52, 0.09, 39.42], [-6.52, 5.12, 37.11], [-4.22, 0.09, 37.11], [-6.52, 1.77, 37.11], [-4.22, 3.44, 37.11], [-4.22, 1.77, 34.8], [-6.52, 3.44, 34.8], [-4.22, 5.12, 34.8], [-6.52, 0.09, 34.8], [-6.54, 5.12, 32.43], [-4.23, 0.39, 31.99], [-6.52, 1.88, 32.62], [-4.22, 3.45, 32.59], [-4.6, 1.58, 28.29], [-6.16, 3.23, 30.23], [-4.32, 5.64, 29.63], [-6.6, 0.21, 30.31], [-1.92, 4.86, 51.01], [-8.83, 0.25, 50.76], [-1.92, 1.99, 50.66], [-8.83, 3.43, 51.11], [-8.82, 1.9, 48.67], [-1.92, 3.56, 48.54], [-8.83, 5.04, 48.71], [-1.92, 0.03, 48.71], [-1.92, 5.12, 46.36], [-8.83, 0.09, 46.36], [-1.92, 1.77, 46.36], [-8.83, 3.44, 46.36], [-8.83, 1.77, 44.05], [-1.92, 3.44, 44.05], [-8.83, 5.12, 44.05], [-1.92, 0.09, 44.05], [-1.92, 5.12, 41.73], [-8.83, 0.09, 41.73], [-1.92, 1.77, 41.73], [-8.83, 3.44, 41.73], [-8.83, 1.77, 39.42], [-1.92, 3.44, 39.42], [-8.83, 5.12, 39.42], [-1.92, 0.09, 39.42], [-1.92, 5.12, 37.11], [-8.83, 0.09, 37.11], [-1.92, 1.77, 37.11], [-8.83, 3.44, 37.11], [-8.83, 1.77, 34.8], [-1.92, 3.44, 34.8], [-8.83, 5.12, 34.8], [-1.92, 0.09, 34.8], [-1.91, 5.07, 32.22], [-8.83, 0.36, 32.25], [-1.94, 1.79, 32.5], [-8.86, 3.4, 32.53], [-7.85, 1.74, 28.39], [-2.89, 3.02, 30.14], [-8.83, 5.21, 30.32], [-1.83, 0.19, 30.0]], "largest_force_eV_per_A": 0.066}, "notes_on_the_results": {"warnings": ["Alone, the slab of CuRhO₂ carries a field, by which its bare levels were moved 0.13 eV.", "Alone, the slab of CuRhO₂ has states deep in its gap, as a face that isn't fully reconstructed does. Its bare levels, the dipole and the work may therefore be far from a real surface's, and so may the line-up where the crystals hardly bond.", "The slab of Li₂AgSb carries a field. The values are less sure for that.", "The joined cell has next to no gap in r²SCAN, so the offsets depend on how the states there are filled.", "The joined cell has rearranged, moving an atom of Li in Li₂AgSb by 2.0 Å, and another search could end elsewhere.", "The crystals have begun to react or mix, and the values include that. These atoms have lost at least half of their shortest bonds to their own crystal, and are bonded to the other: 1 Li of Li₂AgSb (from Sb to O).", "Alone, the slab of CuRhO₂ has rearranged, moving an atom of O by 2.4 Å. Its bare levels are that slab's, and the work is measured against it.", "The method joins the film to the table's slab again only where under 0.5 J/m² of work is left, so this joined cell is the search's own, and may not be the lowest. A lower one would have a higher work, and could have another line-up and dipole.", "The comparison with measurements had each search's own bare slabs and joined cell, so it doesn't test a work that is found this way."], "why_null": "Values of valence_offset_eV, conduction_offset_eV, interface_dipole_eV and alignment that aren't known to be sound are left out."}, "run_times": ["structure search with the learned potential PET-MAD and D3 (200 atoms): 419 s on 16 vCPUs (AMD EPYC).", "r²SCAN+rVV10 potentials and edges of a bulk crystal in our DFT code, 2 runs (4 atoms): 6 to 7 s each on 16 vCPUs (AMD EPYC).", "HSE06 band edges of a bulk crystal in our DFT code, 2 runs (4 atoms): 7 to 9 s each on 16 vCPUs (AMD EPYC).", "r²SCAN+rVV10 relaxation of a slab in our DFT code, 3 runs (80 to 200 atoms): 98 to 2,112 s each on 16 vCPUs (Intel Xeon).", "r²SCAN+rVV10 single point of a slab in our DFT code, 3 runs (80 to 200 atoms): 49 to 258 s each on 16 vCPUs (Intel Xeon).", "r²SCAN+rVV10 single point of the table's slab in our DFT code (120 atoms): 155 s on 16 vCPUs (Intel Xeon).", "HSE06 band edges of CuRhO₂, at listed points and over the zone, in our DFT code (4 atoms): 11 s on 16 vCPUs (AMD EPYC).", "HSE06 band edges of Li₂AgSb, at listed points and over the zone, in our DFT code (4 atoms): 10 s on 16 vCPUs (Intel Xeon)."]}